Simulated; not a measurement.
{"property": "segregation of a dopant, solute or vacancy to a planar fault", "host": "SiC", "host_structure": "zinc-blende", "fault": "intrinsic stacking fault on (1 1 1)", "guest": "Pb on a site of Si, neutral", "series": ["Guests on sites of Si at the intrinsic stacking fault on (1 1 1) in zinc-blende SiC"], "definition": "A segregation energy is that of the cell with the guest at a site, less that with it at the reference, 12.9 Å from the fault's middle. A negative one means that the fault binds the guest. The record is for this charge alone, which needn't be the stable one.", "method": "r²SCAN in VASP 6.6.1, with plane waves and PAW, in a fixed periodic cell of 264 sites, in which the faults lie 28 Å apart and the guest 10.7 Å from its images. The learned potential PET-MAD, which knows no charge, relaxed 24 starts, with the guest or its neighbours pushed off each site. r²SCAN relaxed every atom, from each ideal site, shaken and without symmetry. It took the PAW files C, Si and Pb_d, and our own optimiser moved the atoms. Any Bader charges are critic2's, on VASP's grid, and any moments are within the PAW spheres. The plane waves had a cutoff of 500 eV, with Gaussian smearing of 0.01 eV, and energies are taken to zero width. The k-mesh was 2×2×1, shifted off Γ. Each final structure was run with and without spin, unless it had closed shells and a gap of over 0.4 eV, and the lower state kept. HSE06 and PBEsol repeated the main sites as single points on r²SCAN's structures, at 500 and 500 eV. The structures were scaled by 1.001 for PBEsol, which brings the pure host to that functional's own volume. HSE06 began from r²SCAN's spin, at the one k-point (¼, ¼, ¼) and with a coarser grid for the orbitals, and its energies add r²SCAN's change from those to its own mesh and grid. There is no spin–orbit coupling, and no vibration or temperature. Neighbours are listed out to 2.30 Å, or to 1.22 times the nearest one's distance if that is more. The clean fault's and the perfect crystal's values are from smaller cells, with their own meshes and cutoffs.", "known_errors": "No segregation energy has been checked against a measurement. Wider or longer cells moved ten guests' energies by 0.003 eV (3%) on average, and at most by 0.019. A search with about three times the starts, and harder shakes, changed one of 32 cases drawn at random by over 0.01 eV: an interstitial H, by 0.08. None of those guests had a lone pair. Any checks and tests that are quoted were made in another program, our DFT code, on like cells. On 33 cases in semiconductors, the two programs' segregation energies differed on average by 0.005 eV (2%) in r²SCAN and 0.004 (2%) in HSE06, and at most by 0.04 of 1.5 eV.", "segregation_energy_on_the_site_nearest_the_fault's_middle_eV": {"r2SCAN": -0.022, "HSE06": -0.012, "PBEsol": -0.006}, "agreement": "A method is within 0.01 of zero, so the sign is unsure. They span 0.016, or 120% of their mean size.", "lowest_site_near_the_fault": {"height_ang": -2.21, "segregation_energy_eV": {"r2SCAN": -0.045, "HSE06": -0.042, "PBEsol": -0.038}}, "sites": [{"height_ang": 0.32, "segregation_energy_eV": {"r2SCAN": -0.022, "HSE06": -0.012, "PBEsol": -0.006}, "r2SCAN": {"without_the_guest": {"stacking": "hexagonal", "neighbours_ang": "3 C at 1.886, 1 C at 1.891"}, "neighbours_ang": "1 C at 2.149, 3 C at 2.155", "move_off_the_site_ang": 0.03, "bader_charge_e": 1.1, "gap_on_a_mesh_that_misses_the_band_edges_eV": 2.14}}, {"height_ang": -2.21, "segregation_energy_eV": {"r2SCAN": -0.045, "HSE06": -0.042, "PBEsol": -0.038}, "r2SCAN": {"without_the_guest": {"stacking": "hexagonal", "neighbours_ang": "4 C at 1.888"}, "neighbours_ang": "4 C at 2.151", "move_off_the_site_ang": 0.0, "bader_charge_e": 1.1, "gap_on_a_mesh_that_misses_the_band_edges_eV": 2.17}}, {"height_ang": 2.83, "segregation_energy_eV": {"r2SCAN": 0.04}, "r2SCAN": {"without_the_guest": {"stacking": "cubic", "neighbours_ang": "4 C at 1.885"}, "neighbours_ang": "1 C at 2.148, 3 C at 2.153", "move_off_the_site_ang": 0.03, "bader_charge_e": 1.1, "gap_on_a_mesh_that_misses_the_band_edges_eV": 2.11}}, {"height_ang": -4.73, "segregation_energy_eV": {"r2SCAN": 0.009}, "r2SCAN": {"without_the_guest": {"stacking": "cubic", "neighbours_ang": "4 C at 1.885"}, "neighbours_ang": "3 C at 2.148, 1 C at 2.153", "move_off_the_site_ang": 0.0, "bader_charge_e": 1.1, "gap_on_a_mesh_that_misses_the_band_edges_eV": 2.18}}, {"height_ang": -12.27, "segregation_energy_eV": {"r2SCAN": 0.0}, "r2SCAN": {"without_the_guest": {"stacking": "cubic", "neighbours_ang": "4 C at 1.885"}, "neighbours_ang": "3 C at 2.149, 1 C at 2.154", "move_off_the_site_ang": 0.0, "bader_charge_e": 1.1, "gap_on_a_mesh_that_misses_the_band_edges_eV": 2.2}}, {"height_ang": 12.89, "role": "the reference", "stands_at_eV": 0.0, "r2SCAN": {"without_the_guest": {"stacking": "cubic", "neighbours_ang": "4 C at 1.885"}, "neighbours_ang": "3 C at 2.149, 1 C at 2.155", "move_off_the_site_ang": 0.0, "bader_charge_e": 1.1, "gap_on_a_mesh_that_misses_the_band_edges_eV": 2.18}}], "change_in_the_fault's_energy_for_each_percent_of_those_sites_mJ_per_m2": {"about": "It's an estimate for dilute guests spread at random, with no segregation. One part sums the energies on the 4 atomic planes of Si nearest the fault, and is uncertain by about 0.4, from the reference alone. The other is from the fault's own stress, as each per cent changes the lattice by +0.2%, taken as alike along all axes.", "r2SCAN": 1.9, "its_parts": {"from_the_sites": -0.3, "from_the_lattice": 2.3}}, "relaxation_volume_at_the_reference_from_the_cell's_pressure_r2SCAN_ang3": 12.4, "clean_fault_r2SCAN": {"energy_mJ_per_m2": 17.3, "expansion_along_the_normal_ang": 0.017, "volume_for_each_site_ang3": 10.32}, "perfect_crystal_r2SCAN": {"space_group": "F-43m (216)", "unstrained_cell_to_which_the_indices_refer": {"a_ang": 4.354, "b_ang": 4.354, "c_ang": 4.354, "alpha": 90.0, "beta": 90.0, "gamma": 90.0}, "bulk_modulus_at_fixed_shape_and_sites_GPa": 228, "unstrained_gap_on_its_own_denser_mesh_eV": 1.73}, "structures_r2SCAN": {"about": "The atoms are those nearest the guest, in Å from it, with z along the fault's normal.", "cell_ang": [[9.236, -5.333, 0.0], [0.0, 10.665, 0.0], [0.0, 0.0, 27.668]], "at_a_height_of_0.32_ang": ["Pb 0.000 0.000 0.000", "C 0.000 0.000 2.149", "C -1.750 -1.010 -0.749", "C 0.000 2.021 -0.749", "C 1.750 -1.010 -0.749", "Si 1.552 2.722 -0.036", "Si 3.133 -0.016 -0.036", "Si -1.581 -2.704 -0.036", "Si 1.581 -2.705 -0.036", "Si -1.565 -0.903 2.561", "Si 0.000 1.807 2.561", "Si 1.565 -0.903 2.561", "Si -3.133 -0.017 -0.036", "Si -1.552 2.722 -0.036", "C 0.000 0.001 -3.163", "Si -1.578 -0.910 -2.595", "Si 1.577 -0.910 -2.595", "Si 0.000 1.822 -2.595"], "at_the_reference": ["Pb 0.000 0.000 0.000", "C 1.752 1.013 -0.723", "C 0.000 -2.024 -0.723", "C -1.753 1.012 -0.722", "C -0.001 0.001 2.155", "Si 1.578 2.709 -0.010", "Si 3.135 0.013 -0.011", "Si -1.557 -2.721 -0.011", "Si 1.556 -2.721 -0.011", "Si -3.135 0.013 -0.011", "Si -1.579 2.709 -0.011", "Si -1.562 -0.901 2.574", "Si 1.561 -0.901 2.574", "Si -0.001 1.803 2.574", "Si 0.000 -1.821 -2.566", "Si 1.577 0.912 -2.565", "Si -1.578 0.912 -2.565"]}, "run_times": ["r²SCAN relaxation of the perfect crystal, in VASP (2 atoms): 102 s on 16 vCPUs (AMD EPYC).", "r²SCAN relaxation of a fault, with single points of it and of the perfect crystal, in VASP (22 atoms): 481 s on 32 vCPUs (AMD EPYC).", "a search of a guest's sites and forms on the learned potential PET-MAD (264 atoms): 219 s on 16 vCPUs (AMD EPYC).", "r²SCAN runs of the wide cell without a guest, in VASP, 2 runs (264 atoms): 685 to 3,918 s each on 32 vCPUs (Intel Xeon).", "r²SCAN relaxation and single point of a guest at one site, in VASP, 6 runs (264 atoms): 3,198 to 5,163 s each on 32 vCPUs (AMD EPYC, Intel Xeon).", "HSE06 single points on r²SCAN's structures, in VASP, 3 runs (264 atoms): 2,086 to 3,179 s each on 32 vCPUs (AMD EPYC).", "PBEsol search for the perfect crystal's volume, in VASP (2 atoms): 15 s on 16 vCPUs (AMD EPYC).", "PBEsol single points on r²SCAN's structures, in VASP, 3 runs (264 atoms): 350 to 422 s each on 32 vCPUs (AMD EPYC)."]}